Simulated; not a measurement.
{"property": "nucleation of a metal on a surface: a small cluster, flat against heaped", "metal": "Ru", "atoms": 2, "substrate": "monolayer 1T-HfS₂", "series": ["Ru clusters on monolayer 1T-HfS₂, by the number of atoms", "Clusters of 2 atoms on monolayer 1T-HfS₂, by the metal", "Clusters of 2 Ru atoms, by the substrate"], "slab": "It's one free-standing layer. Its cell has 48 atoms.", "method": "Plane-wave PAW DFT, with a dipole correction, a 2×2 k-mesh and 0.03 eV of Gaussian smearing, from which the energies are extrapolated to none. r²SCAN+rVV10 (cutoff 450 eV) chose the structures. PBEsol (420 eV) and rev-vdW-DF2 (420 eV) relaxed those again wherever they give a value, with no wider search. Each of these has its own lattice constant. HSE06+D3(BJ) (420 eV) gives single points on r²SCAN+rVV10's structures. In the DFT code each final energy had a search for lower electronic states with collinear spins, which doesn't try every magnetic order. There is no spin–orbit, zero-point or thermal term, and no vibrations were calculated. The free atom is in each method's lowest state, which needn't be the real atom's.", "search": "The learned potentials PET-MAD-S v1.6.0 and PET-OMat-S v1.0.0 (with D3) and a third one relaxed 350 random, grown and altered starts, and any that split or came within 4.3 Å of its periodic image was dropped. r²SCAN+rVV10 at 450 eV on a 1×1 k-mesh shifted off Γ began to relax 14 of their low structures, and went on with 9, of which 4 had the full settings. A potential also chose some of the relaxations' steps, but every structure here ends on DFT's own forces (at most 0.06 eV/Å, or 0.08 in the other relaxed methods).", "definitions": "A cluster is heaped if an atom sits on top of others, or stands over 1.2 Å above one and clearly further from the slab, so an upright one counts. Any other is called flat, and can be tilted, puckered or even three-dimensional. Either may be a saddle. One under which a bond of the slab has parted counts apart, as reacted. Reactions, alloying and defects weren't searched for. But for their difference, the energies are of the lower of flat and heaped, and a positive binding is a gain.", "known_errors": "This method missed our own marks against measurements. In r²SCAN+rVV10, dimers' binding on metals had a median error of 47% (0.09 eV; always guessing the measured median gives 34%), too strong in 6 of 14, with the right sign in 10 of 11 changes over 0.1 eV. Lone atoms' binding, nearly all on metals, had a median error of 26% (0.53 eV; always guessing the measured median gives 15%), too strong in 21 of 26, with the right sign in 48 of 62 changes over 0.1 eV. Whether the flat cluster of six is the lower gave the observed wetting in 50 of 59 pairs, and wrongly said 'wets' in 9 and 'does not wet' in 0, while guessing that metals alone are wetted gets 50. No nitride, silica or passivated face was among these. A search of twice the effort from another seed, on 25 random pairs of this sort, ended over 0.1 eV lower for 8 of 129 structures and as much higher for 1 (by at most 1.2 eV, or 11% of that one's binding against free atoms). It found 6 forms that the first hadn't, and missed 3. With a denser mesh (and a metal one layer thicker) or a wider sheet, the binding per atom of 12 clusters of four against free atoms moved by at most 0.09 eV (2%). Heaped less flat moved by at most 0.11 eV (10% of its mean size), but for one case whose new search missed the lowest heap, by 2.0 eV.", "doubts": ["Some of these results are doubtful; see the notes after them."], "changes_of_form": ["In rev-vdW-DF2 the flat cluster reacted with the surface."], "forms_not_found": {"heaped": "Of the heaped structures that r²SCAN+rVV10 followed, 4 became flat and 2 reacted with the surface."}, "structures_in_r²SCAN+rVV10": {"surface_cell_ang": [[14.53, 0.0], [7.27, 12.59]], "flat": {"shape": "a line", "raised_atoms": 0, "distances_between_neighbours_ang": [2.55], "each_atom's_nearest_in_the_slab_ang": ["S 2.31, S 2.36, S 2.37, Hf 2.57", "S 2.28, S 2.29, S 2.29"], "heights_over_the_clean_slab's_highest_atom_but_H_ang": [1.02, 0.44], "largest_move_of_a_slab_atom_but_H_ang": 0.33, "bader_charge_e": 0.24, "atoms'_Hirshfeld_moments_muB": [1.4, 0.1], "moment_of_the_cell_muB": 2.0, "highest_filled_and_lowest_empty_level_on_the_mesh_from_the_vacuum_eV": [-5.08, -4.91], "binding_within_the_cluster_lifted_off_and_frozen_eV": 2.27, "binding_of_that_frozen_cluster_to_the_slab_eV": 5.91, "distance_to_its_periodic_image_ang": 12.5, "atoms_from_its_middle_ang": ["Ru 0.00 -1.24 0.29", "Ru 0.00 1.24 -0.29"], "nearest_slab_atoms_ang": ["S 0.00 3.49 -0.67", "S 1.90 -0.03 -0.44", "S -1.90 -0.03 -0.44", "S 0.00 -3.29 -0.77", "Hf 0.00 -0.87 -2.25", "Hf 1.74 2.22 -2.15", "Hf -1.73 2.22 -2.16"]}, "reacted": {"shape": "a line", "distances_between_neighbours_ang": [2.72], "each_atom's_nearest_in_the_slab_ang": ["S 2.25, S 2.34, S 2.46", "S 2.25, S 2.34, S 2.46"], "heights_over_the_clean_slab's_highest_atom_but_H_ang": [0.44, 0.44], "slab_bonds_parted": {"Hf–S": 1}, "largest_move_of_a_slab_atom_but_H_ang": 1.01, "bader_charge_e": 0.1, "atoms'_Hirshfeld_moments_muB": [0.9, 0.9], "moment_of_the_cell_muB": 2.0, "highest_filled_and_lowest_empty_level_on_the_mesh_from_the_vacuum_eV": [-5.85, -5.19], "distance_to_its_periodic_image_ang": 11.8, "atoms_from_its_middle_ang": ["Ru 0.68 -1.18 0.00", "Ru -0.68 1.18 0.00"], "nearest_slab_atoms_ang": ["S 1.54 0.89 0.20", "S -2.83 0.39 -0.50", "S -1.08 -2.65 -0.50", "S -0.98 3.60 -0.32", "S 2.63 -2.65 -0.32", "Hf 0.87 2.56 -1.80", "Hf 2.65 -0.53 -1.81", "Hf -0.97 -0.56 -2.13", "Hf -2.71 2.54 -1.86", "Hf 0.84 -3.62 -1.86"]}}, "states_in_HSE06+D3(BJ)": {"flat": {"moment_of_the_cell_muB": 2.0, "highest_filled_and_lowest_empty_level_on_the_mesh_from_the_vacuum_eV": [-5.34, -4.66]}, "clean slab": {"band_edges_from_the_vacuum_on_a_3x3_mesh_through_Gamma_eV": [-7.02, -4.89]}}, "lone_adatom": {"binding_against_the_free_atom_eV": {"r²SCAN+rVV10": 4.53, "PBEsol": 5.7, "rev-vdW-DF2": 4.91, "HSE06+D3(BJ)": 4.25}, "in_r²SCAN+rVV10": {"each_atom's_nearest_in_the_slab_ang": ["S 2.32, S 2.32, S 2.32"], "heights_over_the_clean_slab's_highest_atom_but_H_ang": [0.68], "largest_move_of_a_slab_atom_but_H_ang": 0.17, "bader_charge_e": 0.23, "atoms'_Hirshfeld_moments_muB": [1.6], "moment_of_the_cell_muB": 2.0, "highest_filled_and_lowest_empty_level_on_the_mesh_from_the_vacuum_eV": [-6.06, -4.83]}}, "free_atom's_unpaired_electrons": {"r²SCAN+rVV10": 4.0, "PBEsol": 4.0, "rev-vdW-DF2": 4.0, "HSE06+D3(BJ)": 4.0}, "bulk_metal_cohesive_energy_eV": {"r²SCAN+rVV10": 6.67, "PBEsol": 7.77, "rev-vdW-DF2": 7.16}, "clean_slab_in_r²SCAN+rVV10": {"band_edges_from_the_vacuum_on_a_3x3_mesh_through_Gamma_eV": [-6.71, -5.08]}, "notes_on_the_results": {"doubts": ["With 2 Ru, a flat structure that was about 1.0 eV lower on the rough settings didn't keep that form as it was relaxed further. So the flat one that is left lies high, and the energies that would rest on it are left out.", "With 2 Ru a reacted structure lies lower in r²SCAN+rVV10, so the intact ones that the energies use are only metastable."]}, "run_times": ["relaxations with a learned potential, and not DFT, 5 runs (49 to 50 atoms): 1 to 19 s each on one shared H100.", "search for a cluster's structures on the learned potential PET-MAD-S v1.6.0, 2 runs (49 to 50 atoms): 95 to 261 s each on 8 vCPUs (AMD EPYC, Intel Xeon).", "search for a cluster's structures on the learned potential PET-OMat-S v1.0.0, 2 runs (49 to 50 atoms): 87 to 260 s each on 8 vCPUs (AMD EPYC, Intel Xeon).", "r²SCAN+rVV10 points of a first look at a cluster, in the DFT code, 7 runs (49 to 50 atoms): 177 to 859 s each on 8 vCPUs (AMD EPYC, AMD EPYC 9755, Intel Xeon).", "r²SCAN+rVV10 points of a first look at a cluster (first steps chosen on PET-MAD-S v1.6.0, corrected to them), in the DFT code, 7 runs (49 to 50 atoms): 164 to 2,056 s each on 8 vCPUs (AMD EPYC, AMD EPYC 9755, Intel Xeon).", "r²SCAN+rVV10 points of a first look at a cluster (first steps chosen on PET-OMat-S v1.0.0, corrected to them), in the DFT code, 6 runs (49 to 50 atoms): 224 to 618 s each on 8 vCPUs (AMD EPYC, Intel Xeon).", "r²SCAN+rVV10 points that relax a cluster, in the DFT code, 4 runs (50 atoms): 100 to 4,457 s each on 8 vCPUs (AMD EPYC 9755, Intel Xeon).", "r²SCAN+rVV10 points that relax a cluster (first steps chosen on PET-MAD-S v1.6.0, corrected to them), in the DFT code, 3 runs (50 atoms): 635 to 2,240 s each on 8 vCPUs (AMD EPYC, AMD EPYC 9755).", "r²SCAN+rVV10 points that relax a cluster (first steps chosen on PET-OMat-S v1.0.0, corrected to them), in the DFT code, 2 runs (50 atoms): 1,501 to 2,076 s each on 8 vCPUs (AMD EPYC 9755).", "r²SCAN+rVV10 points that relax a cluster, with the search for lower states, in the DFT code, 4 runs (49 to 50 atoms): 170 to 417 s each on 16 vCPUs (AMD EPYC, AMD EPYC 9R45).", "r²SCAN+rVV10 points that relax a cluster, with the search for lower states (first steps chosen on PET-MAD-S v1.6.0, corrected to them), in the DFT code (50 atoms): 664 s on 16 vCPUs (Intel Xeon).", "PBEsol points that relax a cluster, with the search for lower states, in the DFT code, 2 runs (49 to 50 atoms): 84 to 782 s each on 16 vCPUs (AMD EPYC, Intel Xeon).", "rev-vdW-DF2 points that relax a cluster, with the search for lower states, in the DFT code, 3 runs (49 to 50 atoms): 137 to 1,034 s each on 16 vCPUs (AMD EPYC, AMD EPYC 9755).", "HSE06+D3(BJ) single point of a cluster on its slab, with the search for lower states, in the DFT code, 2 runs (49 to 50 atoms): 1,224 to 2,445 s each on 32 vCPUs (AMD EPYC 9755, Intel Xeon).", "r²SCAN+rVV10 single points of a cluster lifted off its slab, with the search for lower states, in the DFT code (2 atoms): 142 s on 8 vCPUs (AMD EPYC 9755).", "r²SCAN+rVV10 scan of a sheet's lattice constant in the DFT code (3 atoms): 15 s on 8 vCPUs (AMD EPYC).", "r²SCAN+rVV10 relaxation of a clean slab (48 atoms): 117 s on 16 vCPUs (AMD EPYC).", "test of whether clusters break a slab's bonds, on the learned potential PET-MAD-S v1.6.0 (52 atoms): 98 s on 4 vCPUs (AMD EPYC).", "test of whether clusters break a slab's bonds, on the learned potential PET-OMat-S v1.0.0 (52 atoms): 85 s on 4 vCPUs (AMD EPYC).", "drawing of a cluster's random starts, 14 runs (49 to 54 atoms): 2 to 3 s each on 4 vCPUs (AMD EPYC, Intel Xeon).", "PBEsol scan of a sheet's lattice constant in the DFT code (3 atoms): 12 s on 8 vCPUs (AMD EPYC).", "PBEsol relaxation of a clean slab, 2 runs (48 atoms): 10 to 64 s each on 16 vCPUs (AMD EPYC).", "rev-vdW-DF2 scan of a sheet's lattice constant in the DFT code (3 atoms): 22 s on 8 vCPUs (AMD EPYC).", "rev-vdW-DF2 relaxation of a clean slab, 2 runs (48 atoms): 16 to 144 s each on 16 vCPUs (AMD EPYC).", "r²SCAN+rVV10 single point of a clean slab, with the search for lower states, in the DFT code (48 atoms): 104 s on 16 vCPUs (AMD EPYC).", "r²SCAN+rVV10 states of a free atom in the DFT code (1 atoms): 40 s on 8 vCPUs (AMD EPYC).", "r²SCAN+rVV10 relaxation of a bulk metal in the DFT code (2 atoms): 12 s on 8 vCPUs (AMD EPYC).", "r²SCAN+rVV10 single point of a clean slab, for its band edges, in the DFT code (48 atoms): 10 s on one H200.", "PBEsol single point of a clean slab, with the search for lower states, in the DFT code (48 atoms): 49 s on 16 vCPUs (AMD EPYC).", "PBEsol states of a free atom in the DFT code (1 atoms): 14 s on 8 vCPUs (AMD EPYC).", "PBEsol relaxation of a bulk metal in the DFT code (2 atoms): 8 s on 8 vCPUs (AMD EPYC).", "rev-vdW-DF2 single point of a clean slab, with the search for lower states, in the DFT code (48 atoms): 61 s on 16 vCPUs (AMD EPYC).", "rev-vdW-DF2 states of a free atom in the DFT code (1 atoms): 24 s on 8 vCPUs (AMD EPYC).", "rev-vdW-DF2 relaxation of a bulk metal in the DFT code (2 atoms): 9 s on 8 vCPUs (AMD EPYC).", "HSE06+D3(BJ) single point of a clean slab, with the search for lower states, in the DFT code (48 atoms): 37 s on one H200.", "HSE06+D3(BJ) states of a free atom in the DFT code (1 atoms): 29 s on 8 vCPUs (AMD EPYC).", "HSE06+D3(BJ) single point of a clean slab, for its band edges, in the DFT code (48 atoms): 12 s on one H200."]}